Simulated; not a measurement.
{"series": "Bi clusters on Ag(111)", "what_changes": "the number of atoms", "about": "These values are gathered from the members' own records, and the series may have further members that aren't given here. A pair of members is compared in the methods that have both. The methods disagree on it if two put it in opposite orders, each by more than any stated margin, and it's otherwise too close to tell if one is within that margin. Signs are counted likewise. A percentage is null where the mean size is within the margin. Agreement between methods doesn't show that they're right.", "quantities": [{"quantity": "binding of the last atom, against a lone adatom, in eV", "methods_and_checks": ["Slab DFT in our DFT code, on the lowest flat and heaped clusters that a search with learned potentials and DFT found. Each semilocal method relaxed those, and any hybrid's or VASP's values are single points. A positive binding is a gain. One that breaks or much stretches a bond of the slab counts as reacted, and is used only where no other was found, or where most clusters react. A cluster is heaped if an atom sits on top of others, or stands over 1.2 Å above one and clearly further from the slab, so an upright one counts. Any other is called flat, and can be tilted, puckered or even three-dimensional. Either may be a saddle. This method missed our own marks against measurements. In r²SCAN+rVV10, dimers' binding on metals had a median error of 47% (0.09 eV; always guessing the measured median gives 34%), too strong in 6 of 14, with the right sign in 10 of 11 changes over 0.1 eV. Lone atoms' binding, nearly all on metals, had a median error of 26% (0.53 eV; always guessing the measured median gives 15%), too strong in 21 of 26, with the right sign in 48 of 62 changes over 0.1 eV. Whether the flat cluster of six is the lower gave the observed wetting in 50 of 59 pairs, and wrongly said 'wets' in 9 and 'does not wet' in 0, while guessing that metals alone are wetted gets 50. No nitride, silica or passivated face was among these. The search can miss a form's lowest cluster, and the slab, its mesh or a sheet's cell can be too small. A search of twice the effort from another seed, on 25 random pairs whose surface mostly stays intact, ended over 0.1 eV lower for 8 of 129 structures and as much higher for 1 (by at most 1.2 eV, or 11% of that one's binding against free atoms). It found 6 forms that the first hadn't, and missed 3. With a denser mesh (and a metal one layer thicker) or a wider sheet, the binding per atom of 12 clusters of four against free atoms moved by at most 0.09 eV (2%). Heaped less flat moved by at most 0.11 eV (10% of its mean size), but for one case whose new search missed the lowest heap, by 2.0 eV."], "members": [{"member": "2 atoms", "r²SCAN+rVV10": 0.44, "RPBE": 0.43, "PBEsol": 0.44}, {"member": "3 atoms", "r²SCAN+rVV10": 0.86, "RPBE": 0.87, "PBEsol": 0.89}, {"member": "4 atoms", "r²SCAN+rVV10": 0.52, "RPBE": 0.43, "PBEsol": 0.48}, {"member": "5 atoms", "r²SCAN+rVV10": 0.41, "RPBE": 0.33, "PBEsol": 0.37}, {"member": "6 atoms", "note": "Its own record lists doubts.", "r²SCAN+rVV10": 0.51, "RPBE": 0.4, "PBEsol": 0.53}], "agreement": {"margin": 0.05, "all methods": {"on_each_member's_sign": {"agree": 5, "disagree": 0}, "on_each_pair's_order": {"agree": 6, "disagree": 0, "too_close_to_tell": 4}}, "RPBE against r²SCAN+rVV10": {"on_each_member's_sign": {"agree": 5, "disagree": 0}, "on_each_pair's_order": {"agree": 6, "disagree": 0, "too_close_to_tell": 4}, "mean_difference": -0.056, "mean_absolute_difference_as_percent_of_the_mean_size": 10.9, "mean_absolute_difference_in_changes_between_members_as_percent_of_their_mean_size": 32.7}, "PBEsol against r²SCAN+rVV10": {"on_each_member's_sign": {"agree": 5, "disagree": 0}, "on_each_pair's_order": {"agree": 7, "disagree": 0, "too_close_to_tell": 3}, "mean_difference": -0.006, "mean_absolute_difference_as_percent_of_the_mean_size": 4.7, "mean_absolute_difference_in_changes_between_members_as_percent_of_their_mean_size": 20.4}}}, {"quantity": "heaped less flat, for the whole cluster (positive if flat is lower), in eV", "methods_and_checks": ["Slab DFT in our DFT code, on the lowest flat and heaped clusters that a search with learned potentials and DFT found. Each semilocal method relaxed those, and any hybrid's or VASP's values are single points. A positive binding is a gain. One that breaks or much stretches a bond of the slab counts as reacted, and is used only where no other was found, or where most clusters react. A cluster is heaped if an atom sits on top of others, or stands over 1.2 Å above one and clearly further from the slab, so an upright one counts. Any other is called flat, and can be tilted, puckered or even three-dimensional. Either may be a saddle. This method missed our own marks against measurements. In r²SCAN+rVV10, dimers' binding on metals had a median error of 47% (0.09 eV; always guessing the measured median gives 34%), too strong in 6 of 14, with the right sign in 10 of 11 changes over 0.1 eV. Lone atoms' binding, nearly all on metals, had a median error of 26% (0.53 eV; always guessing the measured median gives 15%), too strong in 21 of 26, with the right sign in 48 of 62 changes over 0.1 eV. Whether the flat cluster of six is the lower gave the observed wetting in 50 of 59 pairs, and wrongly said 'wets' in 9 and 'does not wet' in 0, while guessing that metals alone are wetted gets 50. No nitride, silica or passivated face was among these. The search can miss a form's lowest cluster, and the slab, its mesh or a sheet's cell can be too small. A search of twice the effort from another seed, on 25 random pairs whose surface mostly stays intact, ended over 0.1 eV lower for 8 of 129 structures and as much higher for 1 (by at most 1.2 eV, or 11% of that one's binding against free atoms). It found 6 forms that the first hadn't, and missed 3. With a denser mesh (and a metal one layer thicker) or a wider sheet, the binding per atom of 12 clusters of four against free atoms moved by at most 0.09 eV (2%). Heaped less flat moved by at most 0.11 eV (10% of its mean size), but for one case whose new search missed the lowest heap, by 2.0 eV."], "members": [{"member": "4 atoms", "r²SCAN+rVV10": 1.55, "RPBE": 0.91, "PBEsol": 1.39}, {"member": "5 atoms", "r²SCAN+rVV10": 0.94, "RPBE": 0.6, "PBEsol": 0.86}, {"member": "6 atoms", "note": "Its own record lists doubts.", "r²SCAN+rVV10": 2.16, "RPBE": 1.16, "PBEsol": 2.0}], "agreement": {"margin": 0.05, "all methods": {"on_each_member's_sign": {"agree": 3, "disagree": 0}, "on_each_pair's_order": {"agree": 3, "disagree": 0}}, "RPBE against r²SCAN+rVV10": {"on_each_member's_sign": {"agree": 3, "disagree": 0}, "on_each_pair's_order": {"agree": 3, "disagree": 0}, "mean_difference": -0.66, "mean_absolute_difference_as_percent_of_the_mean_size": 42.6, "mean_absolute_difference_in_changes_between_members_as_percent_of_their_mean_size": 54.1}, "PBEsol against r²SCAN+rVV10": {"on_each_member's_sign": {"agree": 3, "disagree": 0}, "on_each_pair's_order": {"agree": 3, "disagree": 0}, "mean_difference": -0.133, "mean_absolute_difference_as_percent_of_the_mean_size": 8.6, "mean_absolute_difference_in_changes_between_members_as_percent_of_their_mean_size": 6.6}}}]}